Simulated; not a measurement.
{"film": "amorphous In–Ga–Zn oxide (In:Ga:Zn = 3:2:1)", "defect": "an oxygen vacancy", "series": "Oxygen vacancies in amorphous In–Ga–Zn oxide (In:Ga:Zn = 3:2:1), from site to site", "method": "Plane-wave PAW DFT in our DFT code, at the one k-point (¼, ¼, ¼) and at the film's own fixed lattice. r²SCAN found the structures, with the middle of a smooth cutoff at 330 eV in the searches and then at 540 eV. HSE06, DD-PBE0 and HISS are single points at those structures, at 510 eV. DD-PBE0 has 1/ε∞ = 0.267 of exact exchange, by the film's calculated ε∞, and HISS is a double range-separated hybrid. An even number of electrons was relaxed without spin, and then tested for a lower magnetic state in r²SCAN, but in the hybrids only at saddles with a narrow gap. \"HSE06, relaxed\" is no single point, but has each structure converged again in HSE06. At each charge DFT relaxed starting structures about the site, and for a full shell that stayed there a learned potential proposed more. The lowest form at the site was taken, which needn't be the lowest in the cell. Where hops were searched, it then settled, step by step, into any lower minimum that it reaches with its electrons kept, either over less than 0.2 eV or, if that minimum is no hop away, by a way no higher than its lowest hop. Values are for the settled form unless they say otherwise. A vacancy lies at that O site of the perfect film which is left over when all O are matched to those by the least movement, so it can move while trapped electrons stay on some of the same metals. An ionised one often settles at another site, and its main level then includes that move. Annealing, which wasn't done, would let an ionised one find lower sites and the glass close up further about it, and so raise its levels. A hop moves an O or H by over 1.5 Å to another site, or changes what an H is bonded to. It keeps any trapped electrons at every minimum and saddle on its way, and in r²SCAN has a barrier back of at least 0.15 eV. Its barrier is r²SCAN's highest saddle over the start, with no zero-point energy or correction for images. Where it has several, those within 0.1 eV of that one were tested too, and some lower ones, as where its prefactor is large. Its rate adds the waiting time over any of them that lengthens the wait by a quarter or more in some method. An untested one may still be the slowest. A rate is along that one way, and counts no time in any minimum but the start. A hop's end may fall further. A single hop may be undone, so these aren't the activation energies of diffusion. Climbing-image nudged elastic bands (NEBs) ran towards the likeliest neighbouring minima. A saddle was sought at each hump, and any that converged was relaxed down both sides, until saddles, or NEBs with no hump, joined the two ends, or a few rounds had run. The lowest hops found are given, with each sort of end in turn. Rates are from harmonic transition-state theory with quantum modes and no thermal expansion, times Skodje and Truhlar's tunnelling factor for a parabolic barrier. A prefactor is one saddle's rate divided by exp(−barrier/kT), so it includes the zero-point energy, which the barrier leaves out. Every method's rate has r²SCAN's prefactor, in which any other mode within 15 cm⁻¹ of zero counts as 15. The modes are the whole cell's, at the lower cutoff. Structures and charges are r²SCAN's. In, Ga and Zn count as bonded to O within 2.65, 2.35 and 2.5 Å, and to H within 2.45, 2.2 and 2.25. A bond to O is broken or made if it passes that by 0.15 Å on both sides. Coordinates are in Å from the O, the vacant site, the H or the middle of two H.", "film's_making": "The film is modelled by 8 cubic, periodic and stoichiometric cells of 174 atoms, with no surface and no hydrogen of their own. A learned potential cooled each from a melt, at 10 K/ps from 1,900 to 700 K, at no pressure. r²SCAN relaxed the cells to zero pressure, though a cube keeps a shear stress of about 1 GPa, and aged them: it put a vacancy (neutral, and +2) or a proton at each O, or a hydride beside each metal atom, relaxed, undid that and relaxed again, and kept any form that was over 0.04 eV lower with no O–O or metal–metal bond. A wider search can still find lower ones. A sputtered or ALD film isn't made so, and its structure may differ.", "known_errors": "At 34 sites r²SCAN's search was repeated with twice the effort and another seed. Of their 50 lowest barriers, 37 stayed within 0.05 eV. The rest moved by a median of 24%, and three several-fold, mostly as the defect began in another form. At the full cutoff and with opposite finite differences, 12 hops' r²SCAN prefactors moved by 0.08 of a decade (root mean square; 20%), but the harmonic approximation itself wasn't tested. Converged again in cells eight times as large, in r²SCAN at the lower cutoff, 61 barriers moved by 0.10 eV (root mean square; 12% of their mean), and most where the defect rearranges the film widely. Nine more had saddles whose filled level lay over r²SCAN's conduction edge or within 0.3 eV of it, and at least four of those ionised. Even with their electrons kept at the defect, the nine fell by 25% on average (17% in HSE06 at those structures), and two by over 75%. At the same structures, 31 r²SCAN barriers differed in VASP by 0.05 eV (root mean square; 6%). Against the RPA at the same structures, 36 barriers of defects with H were on average 12% lower in r²SCAN, and 7 to 8% in HSE06 and DD-PBE0, while HISS's scattered by 12%. For 24 of bare vacancies, the root mean square difference was 5% in HSE06 and DD-PBE0, 10% in r²SCAN and 14% in HISS. ", "lab_check": "We found no measured barrier or rate that is known to be this defect's, so these values are unchecked. Models of films' anneals and transistors' drift that were built on like calculations have missed their tests against measurements.", "cell": {"atoms": "In36 Ga24 Zn12 O102", "side_Å": 13.08, "film's_density_g/cm³": 6.15}, "site": "cell 8, site 126 (InGa2), an O that was chosen at random, apart from its cell's others", "charges": [{"charge": "+2", "start": {"vacant_O_site_in_the_perfect_film": {"its_metals_(and_how_many_O_each_has)": "Ga at 1.86 Å (4 O), Ga at 1.95 Å (5 O), In at 2.15 Å (6 O)", "Bader_charge_e": -1.3, "electron's_potential_energy_over_the_mean_at_O_eV": -0.34}}, "search": "13 relaxations at neighbouring places, 25 NEBs and 28 saddles", "hops": [{"hop": "the vacancy moves", "saddles_on_the_way": 1, "film's_change": {"furthest_move": "O by 3.07 Å", "move_over_0.5_Å": "3 O and 1 Ga", "bonds_broken": "2 In–O and 2 Ga–O", "bonds_made": "2 In–O and 3 Ga–O"}, "saddle": {"its_unstable_mode_moves_most": "O", "moving_O's_metals": "Ga at 1.79 Å (4 O), In at 2.33 Å (6 O)", "atoms_within_3.5_Å_of_the_moving_O_xyz": "O 0.00 0.00 0.00; Ga 0.54 1.13 1.28; In -1.79 1.43 -0.42; O -0.40 2.55 0.66; O 0.86 -1.73 2.05; In 2.41 -1.75 0.44; O -2.46 -0.10 -1.79; In -1.70 -2.05 -1.79; O 0.39 0.87 3.13; O -1.87 -2.69 0.23; O 0.32 0.01 -3.27; O 2.17 2.10 1.73", "imaginary_wavenumber_cm⁻¹": 114}, "end": {"metals_about_the_emptied_site": "InGa2"}, "end_over_the_start_eV": {"r²SCAN": -0.4, "HSE06": -0.42, "DD-PBE0": -0.42, "HISS": -0.39}, "barrier_eV": {"r²SCAN": 0.96, "HSE06": 1.08, "DD-PBE0": 1.11, "HISS": 1.25, "HSE06, relaxed": 1.08}, "barrier's_range_across_methods": {"eV": 0.3, "percent_of_their_mean": 27}, "repeats": [{"method": "Exact exchange with RPA correlation in our DFT code, on r²SCAN's orbitals, with a screening cutoff of 200 eV and at the same k-point and structures. The program warns of so coarse a mesh, but in one InGaZnO₄ cell a 2×2×2 one moved a level and two barriers by under 0.01 eV (about 1% of a barrier).", "barrier_eV": 1.09}], "zero-point_change_eV": -0.07, "rates": {"100 °C": {"prefactor_THz": 150.0, "log10_of_the_rate_per_second": {"r²SCAN": 1.3, "HSE06": -0.4, "DD-PBE0": -0.8, "HISS": -2.7, "HSE06, relaxed": -0.4}, "range_in_decades": 4.0}, "250 °C": {"prefactor_THz": 120.0, "log10_of_the_rate_per_second": {"r²SCAN": 4.9, "HSE06": 3.7, "DD-PBE0": 3.4, "HISS": 2.0, "HSE06, relaxed": 3.7}, "range_in_decades": 2.9}, "400 °C": {"prefactor_THz": 110.0, "log10_of_the_rate_per_second": {"r²SCAN": 6.9, "HSE06": 5.9, "DD-PBE0": 5.7, "HISS": 4.7, "HSE06, relaxed": 6.0}, "range_in_decades": 2.2}}, "notes": ["At the end, relaxing in HSE06 led to another structure, with a move of 0.5 Å, so that has no value."]}, {"hop": "the vacancy moves", "saddles_on_the_way": 2, "film's_change": {"furthest_move": "O by 2.98 Å", "move_over_0.5_Å": "7 O, 1 Ga and 1 Zn", "bonds_broken": "3 In–O, 2 Ga–O and 1 Zn–O", "bonds_made": "3 In–O, 3 Ga–O and 2 Zn–O"}, "saddle": {"its_unstable_mode_moves_most": "Ga", "moving_O's_metals": "In at 2.07 Å (5 O), Ga at 2.08 Å (5 O), In at 2.28 Å (6 O)", "atoms_within_3.5_Å_of_the_moving_O_xyz": "O 0.00 0.00 0.00; In -0.83 -0.75 1.75; Ga 0.51 -1.92 -0.62; In 1.42 1.67 -0.62; O -0.02 1.62 -2.18; O -0.94 -2.55 0.49; Ga -1.67 1.71 -1.42; O 1.97 -1.91 0.59; O 0.01 -1.59 -2.38; O 0.84 2.70 1.09; Ga 0.61 0.02 -3.01; O 2.24 0.27 -2.26; O 0.36 0.31 3.23; Ga 3.23 -0.63 0.95; O 3.29 1.10 0.13; O -3.08 0.69 -1.50", "imaginary_wavenumber_cm⁻¹": 93}, "end": {"metals_about_the_emptied_site": "In2Ga2"}, "end_over_the_start_eV": {"r²SCAN": -1.01, "HSE06": -0.97, "DD-PBE0": -0.93, "HISS": -0.78}, "barrier_eV": {"r²SCAN": 0.99, "HSE06": 1.08, "DD-PBE0": 1.11, "HISS": 1.3, "HSE06, relaxed": 1.07}, "barrier's_range_across_methods": {"eV": 0.3, "percent_of_their_mean": 27}, "zero-point_change_eV": -0.05, "rates": {"100 °C": {"prefactor_THz": 17.0, "log10_of_the_rate_per_second": {"r²SCAN": -0.2, "HSE06": -1.4, "DD-PBE0": -1.8, "HISS": -4.3, "HSE06, relaxed": -1.2}, "range_in_decades": 4.1}, "250 °C": {"prefactor_THz": 14.0, "log10_of_the_rate_per_second": {"r²SCAN": 3.5, "HSE06": 2.7, "DD-PBE0": 2.4, "HISS": 0.6, "HSE06, relaxed": 2.8}, "range_in_decades": 2.9}, "400 °C": {"prefactor_THz": 12.0, "log10_of_the_rate_per_second": {"r²SCAN": 5.6, "HSE06": 5.0, "DD-PBE0": 4.7, "HISS": 3.4, "HSE06, relaxed": 5.1}, "range_in_decades": 2.3}}, "notes": ["At the end, relaxing in HSE06 led to another structure, with a move of 0.8 Å, so that has no value."]}, {"hop": "the vacancy moves", "saddles_on_the_way": 2, "film's_change": {"furthest_move": "O by 2.23 Å", "move_over_0.5_Å": "6 O, 3 Ga, 1 Zn and 2 In", "bonds_broken": "5 In–O, 1 Ga–O and 1 Zn–O", "bonds_made": "3 In–O, 1 Ga–O and 2 Zn–O"}, "saddle": {"its_unstable_mode_moves_most": "Ga", "moving_O's_metals": "Ga at 1.80 Å (4 O), In at 2.00 Å (5 O)", "atoms_within_3.5_Å_of_the_moving_O_xyz": "O 0.00 0.00 0.00; Ga -1.20 0.52 1.23; In 1.18 -1.56 0.40; O -1.86 2.11 0.59; O -2.81 -0.44 0.96; O 2.18 -0.49 2.07; Ga -0.03 0.93 -2.96; O 0.89 2.21 2.05; Ga 2.41 1.32 1.54; O 2.78 -1.15 -0.96; O -1.37 -0.17 -2.91; O -0.92 0.48 3.10; O 2.68 1.89 -0.15; O 0.46 -2.45 2.24", "imaginary_wavenumber_cm⁻¹": 96}, "end": {"metals_about_the_emptied_site": "In3Ga"}, "end_over_the_start_eV": {"r²SCAN": -0.45, "HSE06": -0.35, "DD-PBE0": -0.3, "HISS": -0.08}, "barrier_eV": {"r²SCAN": 1.04, "HSE06": 1.12, "DD-PBE0": 1.15, "HISS": 1.36, "HSE06, relaxed": 1.1}, "barrier's_range_across_methods": {"eV": 0.32, "percent_of_their_mean": 27}, "zero-point_change_eV": -0.06, "rates": {"100 °C": {"prefactor_THz": 28.0, "log10_of_the_rate_per_second": {"r²SCAN": -0.7, "HSE06": -1.6, "DD-PBE0": -2.1, "HISS": -4.9, "HSE06, relaxed": -1.4}, "range_in_decades": 4.3}, "250 °C": {"prefactor_THz": 23.0, "log10_of_the_rate_per_second": {"r²SCAN": 3.3, "HSE06": 2.6, "DD-PBE0": 2.2, "HISS": 0.3, "HSE06, relaxed": 2.8}, "range_in_decades": 3.1}, "400 °C": {"prefactor_THz": 22.0, "log10_of_the_rate_per_second": {"r²SCAN": 5.5, "HSE06": 5.0, "DD-PBE0": 4.7, "HISS": 3.1, "HSE06, relaxed": 5.1}, "range_in_decades": 2.4}}, "notes": ["At the end, relaxing in HSE06 led to another structure, with a move of 0.7 Å, so that has no value."]}]}, {"charge": "0", "start": {"vacant_O_site_in_the_perfect_film": {"its_metals_(and_how_many_O_each_has)": "Ga at 1.86 Å (4 O), Ga at 1.95 Å (5 O), In at 2.15 Å (6 O)", "Bader_charge_e": -1.3, "electron's_potential_energy_over_the_mean_at_O_eV": -0.34}, "trapped_electrons": {"of_the_highest_filled_level": "Ga with 3 O has 21% (and gains 0.68 e), In with 5 O has 17% (and gains 0.53 e)", "closest_of_those_metals": "Ga–In at 2.88 Å, against 3.57 in the perfect film"}}, "search": "14 relaxations at neighbouring places, 14 NEBs and 18 saddles", "ionising": "It can give electrons to the conduction band. In r²SCAN the lowest such way found has its top 0.52 eV over the start. That is only an upper bound, and has no rate, since the band lies well over its true edge at this k-point. That way is lower than any hop that was found at this charge, so in r²SCAN it would probably ionise first.", "hops": [{"hop": "the vacancy moves", "saddles_on_the_way": 1, "film's_change": {"furthest_move": "O by 3.18 Å", "move_over_0.5_Å": "2 O, 1 Ga and 1 In", "bonds_broken": "3 In–O and 1 Ga–O", "bonds_made": "1 In–O and 2 Ga–O"}, "saddle": {"its_unstable_mode_moves_most": "O", "moving_O's_metals": "Ga at 1.85 Å (4 O), Ga at 1.86 Å (4 O), In at 2.51 Å (6 O)", "atoms_within_3.5_Å_of_the_moving_O_xyz": "O 0.00 0.00 0.00; Ga 1.83 0.19 0.19; Ga -1.83 -0.17 0.26; In 0.50 -2.35 -0.75; O 1.78 -1.64 0.87; O -1.14 -2.35 0.85; O -1.83 0.29 2.07; O -2.38 1.36 -0.67; O 2.32 1.02 -1.33; In 0.24 -1.65 2.37; In -0.44 1.79 2.75; Ga -0.55 0.15 -3.29; O 3.01 0.62 1.50", "imaginary_wavenumber_cm⁻¹": 150}, "end": {"trapped_electrons": {"of_the_highest_filled_level": "Ga with 3 O has 19% (and gains 0.62 e), In with 4 O has 10% (and gains 0.36 e), In with 5 O has 9% (and gains 0.29 e)", "closest_of_those_metals": "In–In at 2.91 Å, against 3.12 in the perfect film"}, "metals_about_the_emptied_site": "In2Ga"}, "end_over_the_start_eV": {"r²SCAN": -0.41, "HSE06": -0.45, "DD-PBE0": -0.44, "HISS": -0.36, "HSE06, relaxed": -0.43}, "barrier_eV": {"r²SCAN": 1.8, "HSE06": 1.95, "DD-PBE0": 2.02, "HISS": 2.2, "HSE06, relaxed": 1.95}, "barrier's_range_across_methods": {"eV": 0.4, "percent_of_their_mean": 20}, "zero-point_change_eV": -0.03, "rates": {"100 °C": {"prefactor_THz": 27.0, "log10_of_the_rate_per_second": {"DD-PBE0": -13.8, "HISS": -16.3, "HSE06, relaxed": -12.9}, "range_in_decades": 3.3}, "250 °C": {"prefactor_THz": 25.0, "log10_of_the_rate_per_second": {"DD-PBE0": -6.0, "HISS": -7.8, "HSE06, relaxed": -5.4}, "range_in_decades": 2.4}, "400 °C": {"prefactor_THz": 24.0, "log10_of_the_rate_per_second": {"DD-PBE0": -1.7, "HISS": -3.1, "HSE06, relaxed": -1.2}, "range_in_decades": 1.8}}, "notes": ["At the saddle, in r²SCAN and HSE06, the highest filled level lies over the conduction edge or within 0.3 eV of it, so in a larger cell the band may take its electrons."]}]}], "note_on_the_runs": "A run of rough relaxations has up to four, with the time of all and the steps of the longest.", "run_times": ["rough r²SCAN relaxations of a search, in our DFT code, 8 runs (173 atoms): 136 to 1,006 s each on 4 vCPUs (AMD EPYC, Intel Xeon).", "rough r²SCAN bands, with their saddles and descents, in our DFT code, 39 runs (173 atoms): 231 to 6,070 s each on 4 vCPUs (AMD EPYC, Intel Xeon).", "r²SCAN saddle search and single point, in our DFT code, 6 runs (173 atoms): 239 to 1,208 s each on 8 vCPUs (AMD EPYC, Intel Xeon).", "single points in HSE06, DD-PBE0, HISS, with the search for lower states, in our DFT code, 8 runs (173 atoms): 43 to 144 s each on one H100.", "HSE06 saddle search and single point, in our DFT code, 4 runs (173 atoms): 30 to 41 s each on one H100.", "r²SCAN relaxation and single point, in our DFT code, 4 runs (173 atoms): 170 to 252 s each on 8 vCPUs (AMD EPYC).", "HSE06 relaxation and single point, in our DFT code, 4 runs (173 atoms): 23 to 33 s each on one H100.", "the whole cell's rough r²SCAN force constants, by finite differences, in our DFT code, 6 runs (173 atoms): 195 to 262 s each on one H100.", "single point with r²SCAN, then the RPA, in our DFT code, 3 runs (173 atoms): 101 s each on one H100."]}